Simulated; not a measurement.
{"formula": "La8CoGa3", "space_group": "P6_3mc", "property": "orbital make-up of the electronic states", "method": {"name": "r²SCAN, with Löwdin's projections of the states", "program": "our DFT code", "known_error": "In our tests on 61 crystals, our DFT code and VASP agreed within 0.05 eV on a centre and 1 point on a share nine times in ten, but another choice of orbitals often changes a share by 10 to 60% of itself, and typically moves a centre by 0.1 eV, or by 0.3 for an early metal's d and 0.7 for a metal's p."}, "notes": ["Our DFT code projects the states on free atoms' orbitals, made orthogonal by Löwdin's method, and our own script averages over energy, so counts and shares are approximate.", "A shell's centre is the mean energy of the middle 80% of its filled states, over all its element's atoms, and its marks are the means around their 10% and 90% points. Its count includes its share of the bonds, so a formally empty shell has one too.", "Energies are from the Fermi level, and states are counted down to −12 eV, or −17 for La 5d, Ga 4s and Ga 4p. A shell may have gaps between its marks, so its centre is a mean and needn't be a level. Weight in a distant band can pull a mark far out, and the centre too.", "Densities of states are of both spins, and are converged to about 5%, except beside narrow peaks and in dips. Those at the Fermi level are averaged over about 0.1 eV, so beside a steep edge they take in its tail.", "The rest of the states lies in shells that aren't named, such as most elements' outer s, or in no orbital, as between the atoms. Most metals' empty p shells aren't projected on, so their neighbours' counts and shares take in part of that weight.", "The d shell of La is wide enough to take in part of the neighbours' states, so its weight in the filled states and at the Fermi level can be too high.", "The f shell of La is empty in the free atom, so its count is mixed in from other states, and its weight in the filled states and at the Fermi level depends much on the projection."], "caution": "The crystal's structure or ground state is in some doubt; see the notes after the results.", "structure": {"cell": {"a": 10.689, "c": 7.004}, "sites": [["La", "2a", 0, 0, 0], ["La", "2b", "1/3", "2/3", 0.1128], ["La", "6c", 0.1718, 0.8282, 0.786], ["La", "6c", 0.4615, 0.5385, 0.5071], ["Co", "2b", "1/3", "2/3", 0.7211], ["Ga", "6c", 0.1646, 0.8354, 0.2559]], "relaxed_in": "r²SCAN", "starting_structure": "a guess, made by putting other elements into another crystal's structure, and relaxing or resizing it with learned potentials"}, "values": {"filled_shells": {"La 5d": {"electrons_per_atom": 2.2, "centre_eV": -1.51, "lower_mark_eV": -4.1, "upper_mark_eV": -0.4}, "La 4f": {"electrons_per_atom": 0.2, "centre_eV": -1.12, "lower_mark_eV": -2.7, "upper_mark_eV": -0.2}, "Co 3d": {"electrons_per_atom": 7.8, "centre_eV": -1.81, "lower_mark_eV": -2.4, "upper_mark_eV": -1.0}, "Ga 4s": {"electrons_per_atom": 1.2, "centre_eV": -5.88, "lower_mark_eV": -6.2, "upper_mark_eV": -5.3}, "Ga 4p": {"electrons_per_atom": 2.2, "centre_eV": -1.38, "lower_mark_eV": -2.3, "upper_mark_eV": -0.6}}, "states_at_the_fermi_level_per_eV_per_atom": 0.39, "mean_states_per_eV_per_atom_in_ranges_from_the_fermi_level": {"−1.5 to 0 eV": 0.95, "−0.3 to 0 eV": 0.53, "0 to 0.3 eV": 0.95, "0 to 1.5 eV": 1.38}, "shares_at_the_fermi_level_percent": {"La 5d": 63, "Ga 4p": 13, "La 4f": 10, "Co 3d": 6, "Ga 4s": 1, "the rest": 8}, "states_at_the_fermi_level_per_eV_per_atom_of_its_element": {"La 5d": 0.37, "La 4f": 0.057, "Co 3d": 0.29, "Ga 4s": 0.011, "Ga 4p": 0.2}}, "ground_state": {"method": "r²SCAN", "program": "our DFT code", "energy_above_hull_meV_per_atom": 0, "magnetic_order": "antiferromagnetic", "kind_of_order_is_decided_in_this_method": false}, "notes_on_the_results": {"notes": ["Within 1.5 eV of the Fermi level the density of states, per eV and atom and averaged over about 0.1 eV, is highest (1.99) at the upper end of that range. Within 1.5 eV of the Fermi level it is lowest (0.39) at the Fermi level.", "The remaining notes are on the crystal's structure and ground state.", "The magnetic order is undecided, since the lowest states are too close to rank with confidence. DFT often gives a metal weak moments that the real one lacks, so this one's may not be real."]}, "run_times": {"this_property": ["Our DFT code, r²SCAN single point with density of states (24 atoms, 80 k-points, 490-point k-mesh for the density of states, spin-polarised): 7.7 min on 16 vCPUs (AMD EPYC)."]}}